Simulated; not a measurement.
{"formula": "Gd5Mg3", "space_group": "P4/mmm", "property": "Bader charges", "method": {"name": "r²SCAN, with Bader's analysis of the density", "program": "our DFT code", "known_error": "In our tests on over 100 crystals, our DFT code's and VASP's mean charges of an element differed by 0.01 e in the median, and by about 0.3 e at most, in perchlorates, where our DFT code's match a calculation with all the electrons."}, "notes": ["Sites are numbered by element in the order of the structure's list, and are given only where an element's atoms differ by 0.05 e or more.", "A Bader charge is not an oxidation state: in a salt it's usually smaller, and in an alloy it also counts how the atoms share the space.", "Our own script averages the atoms' charges, and gives any maximum of the density on a bond between two like atoms of a non-metal or metalloid to those atoms.", "Electrons between the atoms, as in an electride, count as an atom's unless the density has a maximum there.", "The remaining notes are on the crystal's structure and ground state.", "r²SCAN can choose the wrong magnetic order in a metal."], "caution": "The crystal's structure or ground state is in some doubt; see the notes after the results.", "values": {"mean_charges_e": {"Gd": 0.43, "Mg": -0.7}, "charges_of_unlike_sites_e": {"Gd1": 0.64, "Gd2": 0.39, "Gd3": 0.37, "Mg1": -0.76, "Mg2": -0.68}, "mean_basin_volumes_Å3": {"Gd": 30.2, "Mg": 29.2}, "electrons_outside_the_atoms_per_formula_unit": 0.06}, "structure": {"cell": {"a": 3.847, "c": 16.167}, "sites": [["Gd", "1a", 0, 0, 0], ["Gd", "2g", 0, 0, 0.238], ["Gd", "2h", 0.5, 0.5, 0.381], ["Mg", "1b", 0, 0, 0.5], ["Mg", "2h", 0.5, 0.5, 0.1185]], "relaxed_in": "r²SCAN", "starting_structure": "a guess, made by putting other elements into another crystal's structure, and relaxing or resizing it with learned potentials"}, "ground_state": {"method": "r²SCAN", "program": "our DFT code", "energy_above_hull_meV_per_atom": 5, "magnetic_order": "ferromagnetic", "kind_of_order_is_decided_in_this_method": false}, "notes_on_the_results": {"notes": ["The density has maxima away from the nuclei, whose 0.06 electrons per formula unit belong to no atom.", "The remaining notes are on the crystal's structure and ground state.", "The magnetic order is undecided, since the lowest states are too close to rank with confidence."]}, "run_times": {"this_property": ["Our DFT code, r²SCAN single point with Bader charges (8 atoms, 400 k-points, spin-polarised): 74 s on 4 vCPUs (AMD EPYC)."]}}